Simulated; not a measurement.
{"reaction": "RhF6 + SiH2Cl2 → Rh(SiHCl2)F5 + HF", "what": "Silylation in the gas: the SiHCl2 of SiH2Cl2 takes the place of F on Rh, and that leaves with its H.", "about": "One reaction of two uncharged molecules in the gas. The first is a precursor for atomic layer or chemical vapour deposition, a fragment of one or the product of its earlier exchanges, and the other a co-reactant, etchant, by-product or radical that it may meet. Such reactions run where doses overlap, and are only analogues of those on a surface. The reaction was listed by rule, so the same pair may react faster in another way, and its molecules may never have been made. Each is taken as a monomer, though some, such as BH3 and many of Al's, dimerise. Formulas show which atoms are joined, and no multiple bonds.", "method": {"program": "PySCF 2.15.1, in Gaussian basis sets with density fitting. Elements beyond Kr have scalar-relativistic core potentials, and lighter ones no relativity.", "search": "The learned potential OrbMol-v2 searched each molecule's shapes, conformers and spins. It sought the path from random guesses with the bonds half made, and by drawing the free molecules together, and followed each saddle down on both sides. Isomers of one complex are taken to interconvert freely.", "structures": "The lowest few forms of each molecule and the lowest path's saddles were relaxed in ωB97X-D3(BJ), in def2-TZVP with def2-SVP on C and H. So were that path's intermediates, and the reactants' complex and the deepest one where the potential binds them by over 34 kJ/mol, in one whole spin. That functional also gave the harmonic vibrations (by finite differences), the dipoles, the Mayer bond orders and the Hirshfeld charges, whose free atoms are spherical, spin-restricted Hartree–Fock ones."}, "no_result": "No minimum was found in which Rh(SiHCl2)F5 stays as it's written. In ωB97X-D3(BJ) the lowest of its 6 starts relaxed to a form in which a new Si–F bond has formed. So no path was sought.", "run_times": ["search over shapes, conformers and spins, with the learned potential OrbMol-v2, 4 runs (2 to 10 atoms): 12 to 58 s each on 4 vCPUs (AMD EPYC, Intel Xeon).", "ωB97X-D3(BJ) relaxations and vibrations, and single points in four functionals, in PySCF, 2 runs (7 to 10 atoms): 8,030 to 12,714 s each on 16 vCPUs (AMD EPYC).", "ωB97X-D3(BJ) relaxations and vibrations, and single points in four functionals, in PySCF, 2 runs (2 to 5 atoms): 10 to 66 s each on 4 vCPUs (AMD EPYC)."]}